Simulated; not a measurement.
{"formula": "LaCmCl6", "space_group": "P-6", "property": "magnetic ordering temperature, exchange couplings and magnons", "method": {"name": "r²SCAN+rVV10 fit to collinear orders' energies, with a classical Monte Carlo", "program": "The DFT code and UppASD 6.0.2", "known_error": "Our tests had too few crystals with such spins to give its error."}, "notes": ["The couplings are from the energies of collinear orders, with the relaxed crystal held. 14 runs were made, in cells of up to 32 atoms. The k-meshes have 12 to 27 points.", "The Curie–Weiss temperature is much rougher than an ordering temperature, and can have the wrong sign where couplings compete.", "With the same couplings, quantum spins S would have mean-field and Curie–Weiss temperatures (S + 1)/S times as large as these classical ones.", "The remaining notes are on the crystal's structure and ground state.", "Nearly all the compounds of Cm from which the hull is built are copies of like elements' compounds, so a missing competing phase is likelier than usual.", "The gap of a halide in r²SCAN+rVV10 is typically 25 to 35% too narrow, by our tests.", "With spin–orbit coupling a gap in r²SCAN+rVV10 is usually too narrow, so it needn't be nearer the real one than the gap without.", "r²SCAN+rVV10 can choose the wrong magnetic order, or give one to a crystal that really has none."], "caution": "Some of these results are doubtful; see the notes after them.", "structure": {"cell": {"a": 7.408, "c": 4.284}, "sites": [["La", "1a", 0, 0, 0], ["Cm", "1d", "1/3", "2/3", 0.5], ["Cl", "3j", 0.0569, 0.424, 0], ["Cl", "3k", 0.284, 0.253, 0.5]], "relaxed_in": "r²SCAN+rVV10", "starting_structure": "a guess, made by putting other elements into another crystal's structure, with its cell estimated from like compounds, by learned potentials and a fit to DFT's volumes"}, "values": {"neel_temperature_K": null}, "ground_state": {"method": "r²SCAN+rVV10", "program": "dft", "energy_above_hull_meV_per_atom": 4, "magnetic_order": "antiferromagnetic"}, "notes_on_the_results": {"notes": ["Because of the f moments of Cm, none of the figures below is given as a value.", "They are fitted to E = −Σ J e·e over pairs of unit vectors, so a positive J favours parallel spins. There are 4 couplings, out to 8.6 Å, which take in those of longer bonds. The fit misses the energies by 0.00 meV per spin, where those energies span 1.6 meV per spin. The spins are Cm 7.0 μB, by the orders' net moments. Spin–orbit coupling is left out, and the functional describes the f moments of Cm badly, so what follows may be far from the truth.", "The chief couplings in meV, each with the first atom's number of such neighbours and how their spins lie: Cm–Cm −0.78 (2 at 4.28 Å, opposed), −0.01 (6 at 7.41 Å, 67% opposed), −0.01 (2 at 8.56 Å, parallel), 0.00 (12 at 8.56 Å, 33% opposed).", "All of one atom's couplings add up to: Cm +1.55 meV. In such a sum each counts as positive where it favours this order. In the model, parallel spins lie 1.6 meV per spin above this order, with the structure held.", "This order isn't quite stable in the model, but cooling it in UppASD finds nothing that is lower by a thousandth of its energy.", "In a classical Monte Carlo (UppASD) it orders at 0.20 K, against 6.0 K in mean field. Its couplings of over a twentieth of the strongest join the spins only into chains. The Monte Carlo's figure then rests on what little holds the order together, and on the shape of the sample that was simulated, so it isn't given as a value. Whether and where the real crystal orders would also depend on quantum fluctuations and on the anisotropy, which is left out. The Curie–Weiss temperature is −6.3 K for these classical spins.", "Magnons, by UppASD's linear spin-wave theory without anisotropy: their band is 0.44 meV wide, and long waves travel at 0.29 km/s in the fastest direction. The long waves' speed in the slowest direction couldn't be settled."]}, "run_times": {"this_property": ["r²SCAN+rVV10 single point, 6 runs (16 atoms, spin-polarised): from 69 s (3×3×3 k-mesh) to 2.5 min (24 k-points) on 4 vCPUs (Intel Xeon), summing to 12 min.", "r²SCAN+rVV10 single point, 8 runs (32 atoms, spin-polarised): from 45 s (15 k-points) to 3.2 min (12 k-points) on 16 vCPUs, summing to 15 min.", "UppASD, classical Heisenberg Monte Carlo temperature scan with the model's ground state and spin waves (2 spins and 22 couplings per cell, supercells of some thousands of spins): 23 s on 16 vCPUs (AMD EPYC).", "Together these used 4.8 vCPU-hours."]}}